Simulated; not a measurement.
{"formula": "La6SiSb2Se3", "space_group": "C2/m", "property": "plasma frequency and Fermi velocity", "method": {"name": "r²SCAN+rVV10", "program": "The DFT code and BoltzTraP2 26.3.1", "known_error": "In our tests on 28 metals, its plasma frequencies missed the measured ones by 13% in the median and were mostly too high, most of all in the magnets Fe and FeSn, at 1.7 and 2.6 times the measured."}, "notes": ["BoltzTraP2 interpolated the bands from 457 irreducible k-points. The sums over the Fermi surface are at 300 K, without spin–orbit coupling. The plasma frequency is Drude's, unscreened. All electrons are taken to have one mean free path λ, which isn't calculated. Correlations that make electrons heavier are left out."], "values": {"plasma_frequency_eV": 3.28, "rms_fermi_velocity_1e5_m_per_s": 6.08, "resistivity_times_mean_free_path_1e-16_ohm_m2": 28.6, "lowest_plasma_frequency_eV": 3.19, "highest_plasma_frequency_eV": 3.33, "resistivity_times_mean_free_path_along_best_axis_1e-16_ohm_m2": 27.2, "resistivity_times_mean_free_path_along_worst_axis_1e-16_ohm_m2": 30.3}, "structure": {"cell": {"a": 19.28, "b": 4.443, "c": 8.858, "beta": 102.55}, "sites": [["La", "4i", 0.1616, 0, 0.0744], ["La", "4i", 0.1634, 0, 0.5886], ["La", "4i", 0.5021, 0, 0.7623], ["Si", "2a", 0, 0, 0], ["Sb", "4i", 0.3328, 0, 0.6655], ["Se", "2c", 0, 0, 0.5], ["Se", "4i", 0.3316, 0, 0.1661]], "relaxed_in": "r²SCAN+rVV10", "starting_structure": "a guess, made by putting other elements into a known structure and scaling its cell"}, "ground_state": {"method": "r²SCAN+rVV10", "program": "dft", "energy_above_hull_meV_per_atom": 27, "magnetic_order": "none"}, "notes_on_the_results": {"notes": ["The plasma frequency is 3.33 eV along b, 3.33 along a and 3.19 normal to the ab plane, with a root mean square of 3.28. On their own k-mesh, these sums have 0.34 states per eV and atom at the Fermi level.", "The resistivity times λ is 27.2 × 10⁻¹⁶ Ω m² along b, 28.4 normal to the bc plane and 30.3 along c, with a harmonic mean of 28.6."]}, "run_times": {"this_property": ["r²SCAN+rVV10 single point with band energies, 5 runs (12 atoms, 144 k-points): from 17 s (bands at 69 k-points) to 43 s (bands at 457 k-points) on 16 vCPUs (AMD EPYC), summing to 2.6 min.", "BoltzTraP2, band interpolation and Boltzmann transport, 3 runs (12 atoms, 4 bands): from 3 s (69 irreducible k-points) to 3 s (457 irreducible k-points) on 4 vCPUs (AMD EPYC), summing to 9 s.", "Together these used 42 vCPU-minutes."]}}